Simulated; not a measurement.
{"material": "Pmc2₁ ScAlN₂(110) [wurtzite (10-10)] on F-43m GaP(110)", "family": "junctions of semiconductors and insulators", "design": {"substrate": "GaP", "film": "ScAlN2", "fit": 1}, "method": "One abrupt interface between two stoichiometric slabs in vacuum, at 0 K, with the film strained to the substrate. Indices are on the axes of each space group's standard setting. Each crystal was relaxed beforehand in r²SCAN+rVV10 in VASP. The learned potential PET-MAD ranked its faces and endings, and with D3 chose the arrangement, and but for magnetic metals and some other magnets set the film's thinning and inner displacements and each slab's far face, which DFT holds as they are. r²SCAN+rVV10 in our DFT code (PAW, 480 eV, dipole correction) relaxed up to 6 Å on each side of the interface, and the same atoms of each slab alone, for up to three pairs of endings. The values are those of the pair with the highest work of separation less the cost of its two cuts, which is the potential's less what the bare slabs gain in DFT. Band edges are those of the unstrained bulk crystals in HSE06, plus any spin–orbit shift from r²SCAN in VASP, lined up by the atoms' potentials in each slab's middle, and followed to the interface along any field there.", "check_against_measurements": {"summary": "The valence offsets were compared with published measurements on 103 pairs, whatever face was measured, and the conduction offsets on 40, many of them derived from measured gaps. They were 0.91 and 0.93 eV off (root mean square). Half of the valence offsets were within 0.38 eV, but 19 missed by over 1 eV, and the worst by 3.9 eV. Sorted afterwards, those with a face that is said to be made neutral by a partly filled plane, or with a warning of a field, did no better than predicting no change, and those with a gap of over 6 eV were about 1.2 eV off. The work and the dipole are unchecked. About a fifth of the library was added after this comparison: most of its magnets, ordered alloys and semimetals, every crystal of over 24 atoms, and those with Pr, Nd or a noble gas.", "properties": {"valence offset": {"bar": "missed, with a mean error in a change of 0.92 eV, against a bar of 0.35 and 1.76 for predicting no change", "least_change_taken_as_resolved": "0.95 eV"}, "conduction offset": {"bar": "missed, with a mean error in a change of 0.70 eV, against a bar of 0.35 and 1.42 for predicting no change", "least_change_taken_as_resolved": "0.95 eV"}}}, "known_limit": "Our DFT code often warns that a k-mesh, which is shifted off Γ, lacks the crystal's symmetry. For 107 bulk crystals with that warning, the HSE06 gaps were within 0.1 eV of VASP's. Its effect on the slabs is untested.", "warnings": ["ScAlN₂ is a small ordered cell, which stands for a crystal whose mixed atoms are usually disordered. Its gap and band edges may differ from a random one's by a few tenths of an eV.", "Nothing tests how far the two crystals would react in time, or whether this interface could be grown. Other faces, endings or oxygen contents can give very different values."], "substrate": {"formula": "GaP", "space_group": "F-43m", "lattice_lengths_A": [5.434, 5.434, 5.434], "face": "(110)", "cells_in_the_ending": 1, "outer_planes_before_relaxing": "GaP, GaP at 1.9 Å", "on_the_relaxed_bare_face": "each element's outermost atom lies at a depth of 0.0 Å for P and 0.6 Å for Ga", "hse06_gap_eV": 2.21, "r2scan_rvv10_gap_without_spin_orbit_coupling_eV": 1.79, "spin_orbit_coupling_included": true, "bare_ionisation_energy_eV": 5.75, "bare_electron_affinity_eV": 3.53}, "film": {"formula": "ScAlN2", "space_group": "Pmc2_1", "lattice_lengths_A": [3.322, 5.916, 4.934], "face": "(110)", "cells_in_the_ending": 1, "outer_planes_before_relaxing": "ScAlN₂, ScAlN₂ at 1.0 Å, ScAlN₂ at 3.0 Å", "on_the_relaxed_bare_face": "each element's outermost atom lies at a depth of 0.0 Å for Sc, 0.1 Å for N and 0.5 Å for Al", "note": "The lattice lengths are the unstrained crystal's, and the bare levels the strained film's.", "hse06_gap_eV": 4.21, "r2scan_rvv10_gap_without_spin_orbit_coupling_eV": 3.37, "spin_orbit_coupling_included": false, "bare_ionisation_energy_eV": 5.27, "bare_electron_affinity_eV": 1.06}, "fit": "2 cells of ScAlN₂(110) on 3 of GaP(110), with [1-10] along [1-1-2], in 62.6 Å² and 172 atoms; the film is strained by −1.9% and −4.6% in the plane and +3.6% along its normal", "values": {"valence_offset_eV": -1.64, "conduction_offset_eV": 0.36, "work_of_separation_J_per_m2": 1.25, "shortest_distance_across_A": 1.75, "interface_dipole_eV": -2.11, "alignment": "straddling (type I), with the lower conduction edge in GaP and the higher valence edge in GaP"}, "standard_errors": {}, "definitions": {"valence_offset_eV": "The film's valence edge less the substrate's.", "conduction_offset_eV": "The film's conduction edge less the substrate's.", "work_of_separation_J_per_m2": "The energy to part the interface into two relaxed slabs, with the film still strained.", "shortest_distance_across_A": "The shortest distance between an atom of the substrate and one of the film.", "interface_dipole_eV": "How far joining raises the film's levels against the substrate's, from where a common vacuum level puts them."}, "search": ["the learned potential PET-MAD, with D3's dispersion, relaxed 32 placings, and has a work of separation of 1.28 J/m² for this one", "GaP ends, before relaxing and in one cell of its face, in GaP, GaP at 1.9 Å", "ScAlN₂ ends, before relaxing and in one cell of its face, in ScAlN₂, ScAlN₂ at 1.0 Å, ScAlN₂ at 3.0 Å", "ScAlN₂'s indices are on its ordered cell's axes, and its (110) is the (10-10) face of its parent wurtzite"], "other_endings": [], "bonding": "shortest distance across 1.75 Å (N–P, the film's atom first); contacts within 1.17 times their covalent radii and 0.7 Å of both atoms' shortest: N–P 1.6 per nm² at 1.75 Å, N–Ga 3.2 per nm² at 2.03–2.14 Å, Al–Ga 1.6 per nm² at 2.40 Å, Sc–P 3.2 per nm² at 2.53–2.57 Å", "structure": {"cell_A": [[3.843, 5.434, 0.0], [-7.685, 5.434, 0.0], [0.0, 0.0, 51.84]], "symbols": "Ga P Ga P Ga P Ga P Ga P Ga P Ga P Ga P Ga P Ga P Ga P Ga P Ga P Ga P Ga P Ga P Ga P Ga P Ga P Ga P Ga P Ga P Ga P Ga P Ga P Ga P Ga P Ga P Ga P Ga P N Sc Al N N Al Sc N N Sc Al N N Al Sc N N Sc Al N N Al Sc N N Sc Al N N Al Sc N N Sc Al N N Al Sc N N Sc Al N N Al Sc N N Sc Al N N Al Sc N N Sc Al N N Al Sc N N Sc Al N N Al Sc N N Sc Al N N Al Sc N N Sc Al N N Al Sc N N Sc Al N N Al Sc N N Sc Al N N Al Sc N N Sc Al N N Al Sc N", "substrate_atoms": 60, "positions_from_the_learned_potential_A": [[-1.93, 7.77, 7.16], [-3.85, 6.64, 6.56], [-3.84, 5.44, 8.61], [-5.77, 4.08, 8.7], [-1.92, 8.14, 10.63], [-3.84, 6.77, 10.59], [-3.84, 5.43, 12.53], [-1.92, 9.51, 12.53], [-1.92, 8.15, 14.45], [-3.84, 6.79, 14.45], [-3.84, 5.43, 16.37], [-1.92, 9.51, 16.37], [-1.92, 8.15, 18.29], [-3.84, 6.79, 18.29], [-3.89, 5.48, 20.28], [-1.93, 9.48, 20.22], [-2.04, 8.07, 22.11], [-3.87, 6.63, 22.37], [-3.81, 4.68, 24.21], [-2.29, 9.43, 24.05], [-5.77, 7.77, 7.16], [-0.01, 1.2, 6.56], [-0.0, 0.0, 8.61], [1.92, 4.08, 8.7], [-5.76, 8.14, 10.63], [-0.0, 1.34, 10.59], [0.0, 0.0, 12.53], [1.92, 4.08, 12.53], [1.92, 2.72, 14.45], [0.0, 1.36, 14.45], [0.0, 0.0, 16.37], [1.92, 4.08, 16.37], [1.92, 2.72, 18.29], [0.0, 1.36, 18.29], [-7.65, 5.43, 20.21], [1.96, 4.07, 20.29], [-5.63, 8.18, 22.29], [0.06, 1.49, 22.03], [-0.1, 0.4, 24.03], [1.97, 4.27, 24.2], [-1.93, 2.34, 7.16], [-0.01, 6.64, 6.56], [-0.0, 5.44, 8.61], [-1.92, 4.08, 8.7], [-1.92, 2.7, 10.63], [-0.0, 6.77, 10.59], [0.0, 5.43, 12.53], [-1.92, 4.08, 12.53], [-1.92, 2.72, 14.45], [0.0, 6.79, 14.45], [0.0, 5.43, 16.37], [-1.92, 4.08, 16.37], [-1.92, 2.72, 18.29], [-0.0, 6.79, 18.29], [0.01, 5.41, 20.18], [-1.95, 4.16, 20.08], [-1.92, 2.7, 21.84], [-0.01, 6.83, 22.03], [-0.01, 5.56, 23.95], [-1.73, 3.93, 23.71], [-1.3, 3.51, 45.18], [0.41, 2.37, 45.28], [2.18, 5.21, 44.72], [0.8, 6.29, 45.08], [-0.23, 0.75, 44.25], [-6.33, 5.13, 44.25], [-0.51, 5.09, 44.12], [1.55, 3.62, 44.0], [-2.24, 2.3, 42.26], [-0.42, 1.1, 42.21], [1.37, 3.89, 42.07], [-0.1, 5.06, 42.07], [2.68, 4.92, 41.25], [-3.4, 9.33, 41.2], [-1.37, 3.84, 41.07], [0.71, 2.43, 41.02], [0.71, 6.51, 39.26], [2.52, 5.28, 39.23], [0.52, 2.66, 39.12], [-0.96, 3.83, 39.07], [1.8, 3.66, 38.24], [-4.29, 8.08, 38.18], [-2.25, 2.61, 38.08], [-0.16, 1.19, 38.05], [-0.21, 5.2, 36.26], [1.6, 3.97, 36.22], [-0.4, 1.36, 36.12], [-1.89, 2.52, 36.07], [0.87, 2.36, 35.23], [-5.21, 6.78, 35.18], [0.67, 6.75, 35.08], [2.76, 5.32, 35.04], [-1.13, 3.9, 33.26], [0.67, 2.67, 33.22], [2.52, 5.49, 33.12], [1.04, 6.66, 33.06], [-0.05, 1.06, 32.23], [-6.14, 5.48, 32.18], [-0.25, 5.44, 32.07], [1.84, 4.02, 32.04], [-1.97, 2.66, 30.26], [-0.2, 1.43, 30.22], [1.64, 4.25, 30.11], [0.15, 5.39, 30.05], [2.89, 5.28, 29.18], [-3.18, 9.7, 29.24], [-1.07, 4.16, 29.01], [0.97, 2.79, 28.95], [0.93, 6.89, 27.3], [2.7, 5.49, 27.14], [0.9, 2.86, 26.92], [-0.58, 4.12, 26.94], [2.28, 3.75, 25.82], [-3.6, 8.25, 26.26], [-1.95, 2.93, 26.02], [0.05, 1.34, 25.93], [-5.14, 6.23, 45.18], [-3.44, 5.09, 45.28], [-1.66, 7.93, 44.72], [-3.04, 9.01, 45.08], [-4.07, 3.47, 44.25], [-2.49, 2.41, 44.25], [-4.35, 7.81, 44.12], [-2.3, 6.34, 44.0], [-6.09, 5.01, 42.26], [-4.26, 3.82, 42.21], [-2.47, 6.61, 42.07], [-3.95, 7.78, 42.07], [-1.16, 7.64, 41.25], [0.44, 6.61, 41.2], [-5.21, 6.56, 41.07], [-3.13, 5.14, 41.02], [-3.14, 9.22, 39.26], [-1.33, 7.99, 39.23], [-3.32, 5.38, 39.12], [-4.81, 6.54, 39.07], [-2.05, 6.38, 38.24], [-0.45, 5.37, 38.18], [-6.09, 5.33, 38.08], [-4.0, 3.91, 38.05], [-4.06, 7.92, 36.26], [-2.25, 6.69, 36.22], [-4.24, 4.08, 36.12], [-5.73, 5.24, 36.07], [-2.97, 5.08, 35.23], [-1.37, 4.06, 35.18], [-3.17, 9.46, 35.08], [-1.08, 8.04, 35.04], [-4.98, 6.62, 33.26], [-3.17, 5.39, 33.22], [-1.32, 8.21, 33.12], [-2.81, 9.37, 33.06], [-3.89, 3.78, 32.23], [-2.29, 2.76, 32.18], [-4.09, 8.16, 32.07], [-2.0, 6.74, 32.04], [-5.86, 5.39, 30.28], [-4.03, 4.17, 30.26], [-2.2, 6.97, 30.14], [-3.7, 8.14, 30.06], [-0.89, 7.97, 29.31], [0.71, 6.95, 29.23], [-5.01, 6.95, 29.1], [-2.85, 5.49, 29.08], [-2.85, 9.6, 27.38], [-0.98, 8.4, 27.33], [-3.15, 5.78, 27.25], [-4.69, 6.93, 27.08], [-2.02, 6.94, 26.39], [-0.43, 5.89, 26.32], [-5.82, 5.54, 26.12], [-3.72, 4.37, 26.19]], "relaxed_positions_A": [[-1.93, 7.77, 7.16], [-3.85, 6.64, 6.56], [-3.84, 5.44, 8.61], [-5.77, 4.08, 8.7], [-1.92, 8.14, 10.63], [-3.84, 6.77, 10.59], [-3.84, 5.43, 12.53], [-1.92, 9.51, 12.53], [-1.92, 8.15, 14.45], [-3.84, 6.79, 14.45], [-3.84, 5.43, 16.37], [-1.92, 9.51, 16.37], [-1.92, 8.15, 18.29], [-3.84, 6.79, 18.29], [-3.88, 5.46, 20.28], [-1.93, 9.47, 20.23], [-2.02, 8.07, 22.13], [-3.86, 6.62, 22.38], [-3.79, 4.73, 24.22], [-2.3, 9.46, 24.07], [-5.77, 7.77, 7.16], [-0.01, 1.2, 6.56], [-0.0, 0.0, 8.61], [1.92, 4.08, 8.7], [-5.76, 8.14, 10.63], [-0.0, 1.34, 10.59], [0.0, 0.0, 12.53], [1.92, 4.08, 12.53], [1.92, 2.72, 14.45], [0.0, 1.36, 14.45], [0.0, 0.0, 16.37], [1.92, 4.08, 16.37], [1.92, 2.72, 18.29], [0.0, 1.36, 18.29], [-7.65, 5.43, 20.21], [1.96, 4.07, 20.29], [-5.62, 8.19, 22.29], [0.07, 1.49, 22.03], [-0.12, 0.41, 24.04], [2.0, 4.26, 24.21], [-1.93, 2.34, 7.16], [-0.01, 6.64, 6.56], [-0.0, 5.44, 8.61], [-1.92, 4.08, 8.7], [-1.92, 2.7, 10.63], [-0.0, 6.77, 10.59], [0.0, 5.43, 12.53], [-1.92, 4.08, 12.53], [-1.92, 2.72, 14.45], [0.0, 6.79, 14.45], [0.0, 5.43, 16.37], [-1.92, 4.08, 16.37], [-1.92, 2.72, 18.29], [0.0, 6.79, 18.29], [0.02, 5.43, 20.19], [-1.94, 4.15, 20.09], [-1.91, 2.71, 21.86], [0.01, 6.84, 22.04], [0.05, 5.59, 23.99], [-1.7, 3.95, 23.73], [-1.32, 3.49, 45.21], [0.38, 2.35, 45.3], [2.15, 5.19, 44.75], [0.78, 6.27, 45.11], [-0.25, 0.74, 44.28], [-6.36, 5.11, 44.27], [-0.54, 5.07, 44.14], [1.52, 3.61, 44.03], [-2.27, 2.28, 42.29], [-0.44, 1.08, 42.23], [1.35, 3.87, 42.09], [-0.13, 5.05, 42.09], [2.65, 4.9, 41.28], [-3.43, 9.31, 41.22], [-1.39, 3.83, 41.1], [0.69, 2.41, 41.05], [0.68, 6.49, 39.28], [2.49, 5.26, 39.25], [0.5, 2.64, 39.15], [-0.99, 3.81, 39.09], [1.77, 3.65, 38.26], [-4.32, 8.07, 38.21], [-2.27, 2.6, 38.1], [-0.19, 1.17, 38.07], [-0.24, 5.19, 36.28], [1.57, 3.96, 36.25], [-0.43, 1.34, 36.14], [-1.91, 2.51, 36.09], [0.85, 2.34, 35.26], [-5.24, 6.76, 35.21], [0.65, 6.73, 35.1], [2.73, 5.31, 35.07], [-1.16, 3.88, 33.28], [0.65, 2.65, 33.25], [2.5, 5.47, 33.14], [1.01, 6.64, 33.09], [-0.07, 1.04, 32.26], [-6.16, 5.46, 32.21], [-0.27, 5.43, 32.1], [1.81, 4.0, 32.07], [-1.98, 2.66, 30.3], [-0.22, 1.43, 30.23], [1.62, 4.24, 30.12], [0.13, 5.38, 30.08], [2.87, 5.27, 29.2], [-3.2, 9.7, 29.26], [-1.09, 4.15, 29.02], [0.94, 2.78, 28.97], [0.92, 6.9, 27.34], [2.67, 5.48, 27.13], [0.87, 2.86, 26.91], [-0.6, 4.13, 26.96], [2.28, 3.73, 25.85], [-3.61, 8.25, 26.27], [-1.98, 2.93, 26.03], [0.03, 1.34, 25.96], [-5.17, 6.21, 45.21], [-3.46, 5.07, 45.3], [-1.69, 7.91, 44.75], [-3.07, 8.99, 45.11], [-4.1, 3.45, 44.28], [-2.52, 2.4, 44.27], [-4.38, 7.79, 44.14], [-2.32, 6.32, 44.03], [-6.11, 5.0, 42.29], [-4.29, 3.8, 42.23], [-2.5, 6.59, 42.09], [-3.97, 7.76, 42.09], [-1.19, 7.62, 41.28], [0.41, 6.59, 41.22], [-5.23, 6.54, 41.1], [-3.15, 5.13, 41.05], [-3.16, 9.21, 39.28], [-1.35, 7.98, 39.25], [-3.35, 5.36, 39.15], [-4.83, 6.53, 39.09], [-2.07, 6.36, 38.26], [-0.48, 5.35, 38.21], [-6.12, 5.31, 38.1], [-4.03, 3.89, 38.07], [-4.08, 7.9, 36.28], [-2.27, 6.67, 36.25], [-4.27, 4.06, 36.14], [-5.75, 5.22, 36.09], [-2.99, 5.06, 35.26], [-1.4, 4.05, 35.21], [-3.19, 9.45, 35.1], [-1.11, 8.02, 35.07], [-5.0, 6.6, 33.28], [-3.19, 5.37, 33.25], [-1.35, 8.19, 33.14], [-2.83, 9.36, 33.09], [-3.92, 3.76, 32.26], [-2.32, 2.74, 32.21], [-4.12, 8.14, 32.1], [-2.03, 6.72, 32.07], [-5.87, 5.39, 30.31], [-4.05, 4.16, 30.28], [-2.22, 6.96, 30.15], [-3.72, 8.13, 30.09], [-0.91, 7.97, 29.35], [0.69, 6.95, 29.26], [-5.03, 6.94, 29.1], [-2.87, 5.48, 29.1], [-2.86, 9.61, 27.41], [-0.99, 8.4, 27.36], [-3.16, 5.78, 27.26], [-4.69, 6.92, 27.09], [-2.02, 6.94, 26.44], [-0.43, 5.91, 26.32], [-5.84, 5.53, 26.13], [-3.73, 4.36, 26.21]], "largest_force_eV_per_A": 0.04}, "run_times": ["structure search with the learned potential PET-MAD and D3 (172 atoms): 307 s on 16 vCPUs (AMD EPYC).", "r²SCAN+rVV10 potentials and edges of a bulk crystal in our DFT code, 2 runs (2 to 8 atoms): 3 to 4 s each on 16 vCPUs (AMD EPYC).", "HSE06 band edges of a bulk crystal in our DFT code, 2 runs (2 to 8 atoms): 5 to 8 s each on 16 vCPUs (AMD EPYC, Intel Xeon).", "r²SCAN+rVV10 relaxation of a slab in our DFT code, 3 runs (60 to 172 atoms): 44 to 786 s each on 16 vCPUs (AMD EPYC, Intel Xeon).", "r²SCAN+rVV10 single point of a slab in our DFT code, 3 runs (60 to 172 atoms): 25 to 346 s each on 16 vCPUs (AMD EPYC, Intel Xeon)."]}